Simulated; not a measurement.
{"formula": "AgPdCl6", "space_group": "C2/c", "property": "magnetic ground state among collinear orders", "method": {"name": "r²SCAN+rVV10", "program": "dft", "known_error": "On insulators without a U in our tests, it told rightly whether a magnet has a net moment or is an antiferromagnet in 124 of 135, missed measured ordered moments by 0.4 μB on average, and gave an order to 9 of 22 that really have none. Its competing phases and elements may have used any of our builds. Put on one zero, their energies agreed within 0.13 meV per atom in nine of ten, but about one magnetic run in fifty ended in another state."}, "notes": ["The moments are spins alone, and a site's is that within a sphere whose radius is about 0.4 of its atom's shortest bond.", "A label such as Cl1 counts that element's sites, in the structure's order.", "Without a U, the gap in r²SCAN+rVV10 of a compound with moments on an open d shell can be several times too narrow."], "caution": "Some of these results are doubtful; see the notes after them.", "structure": {"cell": {"a": 6.478, "b": 10.59, "c": 11.12, "beta": 93.81}, "sites": [["Ag", "4e", 0, 0.0012, 0.25], ["Pd", "4e", 0, 0.3354, 0.25], ["Cl", "8f", 0.1477, 0.1768, 0.3771], ["Cl", "8f", 0.1439, 0.4875, 0.3773], ["Cl", "8f", 0.2077, 0.1654, 0.8623]], "relaxed_in": "r²SCAN+rVV10", "starting_structure": "a guess, made by putting other elements into another crystal's structure, and relaxing or resizing it with learned potentials"}, "values": {"magnetic_order": "antiferromagnetic", "kind_of_order_is_decided_in_this_method": true, "net_moment_μB_per_formula_unit": 0.0, "site_moments_μB": {"Ag": [0.36, -0.36], "Cl1": [0.12, -0.12], "Cl3": [0.1, -0.1]}, "list_of_orders": [{"order": "the ground state's order (spins opposed in all of the Ag–Ag pairs at 5.59 Å and none at 6.21 Å)", "energy_meV_per_magnetic_atom": -9.9}, {"order": "spins opposed in none of the Ag–Ag pairs at 5.59 Å and all at 6.21 Å", "energy_meV_per_magnetic_atom": -9.0}, {"order": "spins opposed in half of the Ag–Ag pairs at 5.59 Å and half at 6.21 Å", "energy_meV_per_magnetic_atom": -6.9}, {"order": "spins opposed in half of the Ag–Ag pairs at 5.59 Å and none at 6.21 Å", "energy_meV_per_magnetic_atom": -5.2}, {"order": "parallel spins", "energy_meV_per_magnetic_atom": 0}]}, "ground_state": {"method": "r²SCAN+rVV10", "program": "dft", "energy_above_hull_meV_per_atom": 0}, "notes_on_the_results": {"notes": ["By their coarse meshes of k-points, the list's energies can be several meV off.", "Spins are opposed in all of the Ag–Ag pairs at 5.56 Å and in none at 6.21 Å. The spins form alternating (001) layers, 5.5 Å apart.", "This is the lowest state found from ten collinear starts. The list's distances and energies, per Ag, are from rougher runs with fewer k-points, on the structure relaxed from parallel spins. With the two compared states relaxed and with the full k-points, this state lies 11.2 meV per Ag below parallel spins. The list leaves out further states, from −4.7 up."]}}